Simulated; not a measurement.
{"series": "Wet etching by two HF, with 3 further water molecules: Si–NH₂, with NH₂ or OH on the centre", "what_changes": "the number of OH groups on the centre", "about": "These values are gathered from the members' own records, and the series may have further members that aren't given here. A pair of members is compared in the methods that have both. The methods disagree on it if two put it in opposite orders, each by more than any stated margin, and it's otherwise too close to tell if one is within that margin. Signs are counted likewise. A percentage is null where the mean size is within the margin. Agreement between methods doesn't show that they're right.", "quantities": [{"quantity": "the free-energy barrier at 25 °C, in kJ/mol, as the largest rise from the separate reactants, their complex or an intermediate", "methods_and_checks": ["Each cluster is a free molecule, whose name gives the bond that breaks after a dash, or as atoms 1 and 2 of its SMILES, and one step's rate isn't a film's etch rate. The functionals' values are def2-TZVPD single points by PySCF 2.15.1, in SMD water unless another continuum is named, on B3LYP-D4's structures, which a learned potential proposed, and with B3LYP-D4's vibrations. Any CCSD(T) is Psi4 1.11's DLPNO, with MP2's correction to the basis limit and ωB97M-V's solvation. The separate reactants are the cluster alone, and the etchant with its waters, each at 1 mol/L but for water, which is pure. Every method's barrier is along the path whose top is the lowest found by ωB97M-V, though it may start from a minimum beside that path, and every method's highest free energy is on that same path, which needn't be the lowest by the other methods. These calculations missed their check against measurements. ωB97M-V's barriers are 13 kJ/mol (17%) off on average for molecules in water, and order 49 of 53 clearly different pairs rightly, but its differences are about as far off as the measured ones are large. Against films' etch rates it's 27 kJ/mol (30%) off for Si, Ge and their compounds, and 44 (54%) too low for metals' oxides. It orders only 24 of 35 clear pairs of films rightly, and wrongly makes nitride faster than silica in dilute HF, and Ge slower than Si in H₂O₂.", "The etchant's parts start together, and the cost of bringing them together from a dilute bath is left out."], "members": [{"member": "Si(NH₂)₃–NH₂", "note": "Associative. Its zero leaves out the coming together of HF and HF from a dilute bath, whose free energy is +4 kJ/mol by ωB97M-V at 1 mol/L, from three waters round each.", "ωB97M-V": 40.4, "PBE0-D3(BJ)": 42.2, "r²SCAN-D4": 42.8, "LC-ωPBE-D3(BJ)": 46.6, "CCSD(T)": 44.1, "ωB97M-V in C-PCM": 32.2}, {"member": "Si(NH₂)₂(OH)–NH₂", "note": "Associative. Its zero leaves out the coming together of HF and HF from a dilute bath, whose free energy is +4 kJ/mol by ωB97M-V at 1 mol/L, from three waters round each.", "ωB97M-V": 47.6, "PBE0-D3(BJ)": 46.5, "r²SCAN-D4": 46.2, "LC-ωPBE-D3(BJ)": 51.9, "CCSD(T)": 51.9, "ωB97M-V in C-PCM": 43.8}, {"member": "Si(NH₂)(OH)₂–NH₂", "note": "Associative. Its zero leaves out the coming together of HF and HF from a dilute bath, whose free energy is +4 kJ/mol by ωB97M-V at 1 mol/L, from three waters round each.", "ωB97M-V": 39.8, "PBE0-D3(BJ)": 42.7, "r²SCAN-D4": 41.7, "LC-ωPBE-D3(BJ)": 46.4, "CCSD(T)": 40.4, "ωB97M-V in C-PCM": 39.0}, {"member": "Si(OH)₃–NH₂", "note": "Associative. Its zero leaves out the coming together of HF and HF from a dilute bath, whose free energy is +4 kJ/mol by ωB97M-V at 1 mol/L, from three waters round each.", "ωB97M-V": 16.2, "PBE0-D3(BJ)": 18.7, "r²SCAN-D4": 16.0, "LC-ωPBE-D3(BJ)": 22.0, "CCSD(T)": 16.4, "ωB97M-V in C-PCM": 14.1}], "agreement": {"margin": 4.0, "all methods": {"on_each_member's_sign": {"agree": 4, "disagree": 0}, "on_each_pair's_order": {"agree": 3, "disagree": 0, "too_close_to_tell": 3}}, "PBE0-D3(BJ) against ωB97M-V": {"on_each_member's_sign": {"agree": 4, "disagree": 0}, "on_each_pair's_order": {"agree": 4, "disagree": 0, "too_close_to_tell": 2}, "mean_difference": 1.53, "mean_absolute_difference_as_percent_of_the_mean_size": 5.8, "mean_absolute_difference_in_changes_between_members_as_percent_of_their_mean_size": 13.4}, "r²SCAN-D4 against ωB97M-V": {"on_each_member's_sign": {"agree": 4, "disagree": 0}, "on_each_pair's_order": {"agree": 4, "disagree": 0, "too_close_to_tell": 2}, "mean_difference": 0.675, "mean_absolute_difference_as_percent_of_the_mean_size": 4.1, "mean_absolute_difference_in_changes_between_members_as_percent_of_their_mean_size": 14.2}, "LC-ωPBE-D3(BJ) against ωB97M-V": {"on_each_member's_sign": {"agree": 4, "disagree": 0}, "on_each_pair's_order": {"agree": 5, "disagree": 0, "too_close_to_tell": 1}, "mean_difference": 5.73, "mean_absolute_difference_as_percent_of_the_mean_size": 15.9, "mean_absolute_difference_in_changes_between_members_as_percent_of_their_mean_size": 7.7}, "CCSD(T) against ωB97M-V": {"on_each_member's_sign": {"agree": 4, "disagree": 0}, "on_each_pair's_order": {"agree": 5, "disagree": 0, "too_close_to_tell": 1}, "mean_difference": 2.2, "mean_absolute_difference_as_percent_of_the_mean_size": 6.1, "mean_absolute_difference_in_changes_between_members_as_percent_of_their_mean_size": 16.2}, "ωB97M-V in C-PCM against ωB97M-V": {"on_each_member's_sign": {"agree": 4, "disagree": 0}, "on_each_pair's_order": {"agree": 5, "disagree": 0, "too_close_to_tell": 1}, "mean_difference": -3.72, "mean_absolute_difference_as_percent_of_the_mean_size": 10.3, "mean_absolute_difference_in_changes_between_members_as_percent_of_their_mean_size": 25.2}}}, {"quantity": "the path's highest free energy above the separate reactants at 25 °C, in kJ/mol", "methods_and_checks": ["Each cluster is a free molecule, whose name gives the bond that breaks after a dash, or as atoms 1 and 2 of its SMILES, and one step's rate isn't a film's etch rate. The functionals' values are def2-TZVPD single points by PySCF 2.15.1, in SMD water unless another continuum is named, on B3LYP-D4's structures, which a learned potential proposed, and with B3LYP-D4's vibrations. Any CCSD(T) is Psi4 1.11's DLPNO, with MP2's correction to the basis limit and ωB97M-V's solvation. The separate reactants are the cluster alone, and the etchant with its waters, each at 1 mol/L but for water, which is pure. Every method's barrier is along the path whose top is the lowest found by ωB97M-V, though it may start from a minimum beside that path, and every method's highest free energy is on that same path, which needn't be the lowest by the other methods. These calculations missed their check against measurements. ωB97M-V's barriers are 13 kJ/mol (17%) off on average for molecules in water, and order 49 of 53 clearly different pairs rightly, but its differences are about as far off as the measured ones are large. Against films' etch rates it's 27 kJ/mol (30%) off for Si, Ge and their compounds, and 44 (54%) too low for metals' oxides. It orders only 24 of 35 clear pairs of films rightly, and wrongly makes nitride faster than silica in dilute HF, and Ge slower than Si in H₂O₂.", "The etchant's parts start together, and the cost of bringing them together from a dilute bath is left out."], "members": [{"member": "Si(NH₂)₃–NH₂", "ωB97M-V": -2.4, "PBE0-D3(BJ)": -0.2, "r²SCAN-D4": -5.7, "LC-ωPBE-D3(BJ)": -1.8, "CCSD(T)": 3.2, "ωB97M-V in C-PCM": 3.1}, {"member": "Si(NH₂)₂(OH)–NH₂", "ωB97M-V": -0.6, "PBE0-D3(BJ)": -0.1, "r²SCAN-D4": -5.3, "LC-ωPBE-D3(BJ)": -1.1, "CCSD(T)": 9.0, "ωB97M-V in C-PCM": 5.9}, {"member": "Si(NH₂)(OH)₂–NH₂", "ωB97M-V": 1.3, "PBE0-D3(BJ)": 3.4, "r²SCAN-D4": -3.3, "LC-ωPBE-D3(BJ)": 2.7, "CCSD(T)": 7.6, "ωB97M-V in C-PCM": 1.5}, {"member": "Si(OH)₃–NH₂", "ωB97M-V": -3.8, "PBE0-D3(BJ)": 0.9, "r²SCAN-D4": -10.7, "LC-ωPBE-D3(BJ)": 2.3, "CCSD(T)": 2.8, "ωB97M-V in C-PCM": -2.3}], "agreement": {"margin": 4.0, "all methods": {"on_each_member's_sign": {"agree": 0, "disagree": 1, "too_close_to_tell": 3}, "on_each_pair's_order": {"agree": 0, "disagree": 1, "too_close_to_tell": 5}}, "PBE0-D3(BJ) against ωB97M-V": {"on_each_member's_sign": {"agree": 0, "disagree": 0, "too_close_to_tell": 4}, "on_each_pair's_order": {"agree": 0, "disagree": 0, "too_close_to_tell": 6}, "mean_difference": 2.38, "mean_absolute_difference_as_percent_of_the_mean_size": null, "mean_absolute_difference_in_changes_between_members_as_percent_of_their_mean_size": null}, "r²SCAN-D4 against ωB97M-V": {"on_each_member's_sign": {"agree": 0, "disagree": 0, "too_close_to_tell": 4}, "on_each_pair's_order": {"agree": 1, "disagree": 0, "too_close_to_tell": 5}, "mean_difference": -4.88, "mean_absolute_difference_as_percent_of_the_mean_size": null, "mean_absolute_difference_in_changes_between_members_as_percent_of_their_mean_size": null}, "LC-ωPBE-D3(BJ) against ωB97M-V": {"on_each_member's_sign": {"agree": 0, "disagree": 0, "too_close_to_tell": 4}, "on_each_pair's_order": {"agree": 0, "disagree": 0, "too_close_to_tell": 6}, "mean_difference": 1.9, "mean_absolute_difference_as_percent_of_the_mean_size": null, "mean_absolute_difference_in_changes_between_members_as_percent_of_their_mean_size": null}, "CCSD(T) against ωB97M-V": {"on_each_member's_sign": {"agree": 0, "disagree": 0, "too_close_to_tell": 4}, "on_each_pair's_order": {"agree": 1, "disagree": 0, "too_close_to_tell": 5}, "mean_difference": 7.02, "mean_absolute_difference_as_percent_of_the_mean_size": null, "mean_absolute_difference_in_changes_between_members_as_percent_of_their_mean_size": null}, "ωB97M-V in C-PCM against ωB97M-V": {"on_each_member's_sign": {"agree": 0, "disagree": 0, "too_close_to_tell": 4}, "on_each_pair's_order": {"agree": 0, "disagree": 0, "too_close_to_tell": 6}, "mean_difference": 3.42, "mean_absolute_difference_as_percent_of_the_mean_size": null, "mean_absolute_difference_in_changes_between_members_as_percent_of_their_mean_size": null}}}]}